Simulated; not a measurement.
{"title": "I dissolved in Mo₃Si, between its sites and at its vacancies", "series": ["I in silicides, at vacancies", "I in silicides, between the sites", "Light impurities in Mo₃Si, at Mo vacancies", "Light impurities in Mo₃Si, at Si vacancies", "Light impurities in Mo₃Si, between the sites"], "method": "Plane-wave PAW DFT in VASP 6.6.1, in a neutral periodic cell of the ideal crystal, of fixed size, with no spin–orbit coupling. The supercells have no spin, though PBEsol tested the guest's main structures for a moment. The learned potentials PET-MAD-S 1.6 and PET-OMat-S 1.0 proposed structures and shaped the optimiser's steps, and give none of the values. r²SCAN relaxed them with quicker settings: a coarse 2×2×2 k-mesh, a smearing of 0.2 eV, a cutoff of 400 eV, and softer PAW datasets, some with fewer semicore shells. Those also gave the guest's force constants, by central differences with the host held still. Its final energies are single points at 500 eV, with the recommended or harder datasets, on a 4×4×4 mesh in the coarse mesh's density (Harris's energy), extrapolated from a smearing of 0.1 eV to none. For those each structure was given any symmetry that it had within 0.1 Å, and stretched to those datasets' lattice, which was relaxed at 800 eV. r²SCAN+rVV10, PBEsol and RPBE gave single points at those structures on the coarse mesh, stretched to each one's own lattice (for r²SCAN+rVV10 only to first order, by the pressure), and take r²SCAN's correction for the mesh and its force constants. Each relaxed its own gases and elements.", "search": "Each potential relaxed the guest from starts all over the crystal and within 2.8 Å of each vacancy, and shook the lowest forms. Forms with a neighbour of another element in the vacancy, and the guest at that neighbour's site, were also sought. r²SCAN screened the unlike low ones by single points, and relaxed the likeliest. A lower form can be missed, and the guest meets no other defect or guest. Twenty random cases were searched again, harder and from another seed but with the same potentials. They gave no lower interstitial, and one trap that was 0.04 eV lower. ", "definitions": "A solution energy is that of putting one guest atom in the crystal, in the lowest form found, and is positive where that costs energy. It's static unless it has the zero-point energies, of the guest and the gas alone. At a vacancy the guest may take the empty site or lie beside it, and the removed atom joins its own pure element (body-centred cubic Mo; diamond-cubic Si), so those energies are lower in a crystal that is poor in that element, and the sites are not for one equilibrium. A binding energy is that gained when an interstitial guest meets a vacancy that is already there. A solubility is the guests per host atom in equilibrium with 1 bar of each named gas, for an ideal gas and guests that don't meet. Above about −2 it only says how far the guest's activity must fall for the solution to be dilute, and any compound that the guest forms with the host would cap it. Values at a temperature count the guest's own harmonic vibrations and its equivalent places, but not the host's vibrations, expansion, melting or changes of phase, which can be worth a decade or two. A relaxation volume is the defect's swelling of the crystal at a fixed shape: the rise in the cell's pressure times its volume, over the bulk modulus for an even scaling of the perfect crystal. A free crystal's can differ much where the crystal is anisotropic or its atoms shift under pressure, and a small one even in sign. The strain energy is roughly what the even swelling would release, and hasn't been taken off.", "known_errors": "We found no sound measurement for this sort of guest and host, so these values are unchecked. In tests, a still finer mesh moved solution and binding energies by up to 0.07 eV (6%) in eight cases, harder datasets at 600 eV by up to 0.04 eV (1%) in six, and a self-consistent density moved five solution energies by up to 0.03 eV (1%). Seventeen metals' vacancies were within 3% of a second program's. The fine mesh's own correction can be 0.6 eV (20 to 60%), so the other methods, which borrow it, aren't wholly independent. The cell's size wasn't tested. Relaxation volumes come from the coarse mesh, and were up to 12% off for five interstitials, and probably about 20% for copper's vacancy, though one doubtful test gave 50%.", "doubts": ["Some of these results are doubtful; see the notes after them."], "host": {"name": "Mo₃Si", "structure": "Cr₃Si type (A15)", "space_group": "Pm-3n (223)", "r²SCAN lattice constants, Å": [4.89, 4.89, 4.89], "r²SCAN bulk modulus, under a uniform stretch with no relaxation, GPa": 265, "supercell": "128 sites, about 14 Å or more from their images", "formation energy, eV per atom": {"r²SCAN": -0.33, "r²SCAN+rVV10": -0.34, "PBEsol": -0.37, "RPBE": -0.31}, "r²SCAN mean Bader charges, e": {"Mo": 0.2, "Si": -0.61}}, "forms": {"as an interstitial": {"solution energy, eV": {"from I₂ gas": {"static": {"r²SCAN": 11.05, "r²SCAN+rVV10": 10.89, "PBEsol": 10.3, "RPBE": 10.61}, "with zero-point energies": {"r²SCAN": 11.07, "r²SCAN+rVV10": 10.91, "PBEsol": 10.33, "RPBE": 10.63}}, "from HI, leaving H₂": {"static": {"r²SCAN": 11.13, "r²SCAN+rVV10": 10.95, "PBEsol": 10.39, "RPBE": 10.64}, "with zero-point energies": {"r²SCAN": 11.15, "r²SCAN+rVV10": 10.98, "PBEsol": 10.41, "RPBE": 10.67}}}, "agreement": "r²SCAN, r²SCAN+rVV10, PBEsol and RPBE put the static solution energy from I₂ gas from 10.30 to 11.05 eV, a spread of 7% of r²SCAN's value.", "log₁₀ of the solubility in this form": {"under I₂": {"100 °C": {"r²SCAN": -153.9, "r²SCAN+rVV10": -151.7, "PBEsol": -143.8, "RPBE": -147.9}, "400 °C": {"r²SCAN": -87.1, "r²SCAN+rVV10": -85.9, "PBEsol": -81.5, "RPBE": -83.8}, "800 °C": {"r²SCAN": -56.1, "r²SCAN+rVV10": -55.3, "PBEsol": -52.6, "RPBE": -54.0}}, "under HI and H₂": {"100 °C": {"r²SCAN": -155.6, "r²SCAN+rVV10": -153.3, "PBEsol": -145.6, "RPBE": -149.1}, "400 °C": {"r²SCAN": -88.3, "r²SCAN+rVV10": -87.0, "PBEsol": -82.7, "RPBE": -84.6}, "800 °C": {"r²SCAN": -57.0, "r²SCAN+rVV10": -56.1, "PBEsol": -53.5, "RPBE": -54.7}}}, "r²SCAN's lowest form": {"form": "The guest is on a site of Si, 0.14 Å from its centre. Site with no atom of its own within 0.7 Å: Mo (2.8 Å from the guest). An atom of Mo (2.6 Å from the guest) lies off the sites, or shares one. An atom of Si (3.4 Å from the guest) lies off the sites, or shares one.", "guest's nearest atoms' distances, Å": {"Mo": [2.61, 2.71, 2.72, 2.73, 2.81, 2.82, 2.82, 2.82, 2.84, 2.86, 3.13, 3.15], "Si": [3.39]}, "guest's Bader charge, e": -0.68, "guest's Bader volume, Å³": 19.6, "quanta of the guest's vibrations, meV": [19, 19, 25], "relaxation volume, Å³": 29.3, "strain energy of the fixed cell, eV": 0.38, "atoms around the guest (x y z from it, Å)": "Mo -1.72 1.27 1.50; Mo -0.09 -1.16 -2.45; Mo 1.16 -2.46 0.08; Mo 2.46 0.09 -1.16; Mo 1.11 2.58 0.09; Mo 2.47 0.09 1.36; Mo -2.62 0.13 -1.04; Mo -0.07 1.37 -2.47; Mo -1.34 -2.50 0.06; Mo -0.04 -1.16 2.62; Mo 0.29 1.27 2.85; Mo -1.32 2.85 -0.28; Si -3.08 -0.58 1.29"}, "other low forms": [{"static energy over that form, eV": {"r²SCAN": 0.09, "r²SCAN+rVV10": 0.09, "PBEsol": 0.07, "RPBE": 0.05}, "in r²SCAN": {"form": "The guest is on a site of Si, 0.05 Å from its centre. Site with no atom of its own within 0.7 Å: Mo (2.8 Å from the guest). An atom of Si (2.9 Å from the guest) lies off the sites, or shares one. An atom of Mo (3.7 Å from the guest) lies off the sites, or shares one.", "guest's nearest atoms' distances, Å": {"Mo": [2.75, 2.77, 2.78, 2.78, 2.79, 2.8, 2.81, 2.85, 2.85, 2.87, 2.94], "Si": [2.87]}, "guest's Bader charge, e": -0.66, "guest's Bader volume, Å³": 19.7, "quanta of the guest's vibrations, meV": [19, 21, 21], "relaxation volume, Å³": 29.6, "strain energy of the fixed cell, eV": 0.39, "atoms around the guest (x y z from it, Å)": "Mo 2.53 -0.01 -1.09; Mo -2.49 -0.04 -1.21; Mo -1.22 2.50 0.02; Mo 0.02 1.22 -2.51; Mo 0.09 1.21 2.51; Mo -2.49 -0.05 1.28; Mo 0.02 -1.29 -2.49; Mo -1.23 -2.57 0.02; Mo 0.04 -1.33 2.52; Si 2.36 -0.99 1.29; Mo 1.25 2.58 -0.06; Mo 1.22 -2.67 -0.04"}}]}, "at the Mo vacancy": {"lone vacancy's formation energy, eV": {"r²SCAN": 2.24, "r²SCAN+rVV10": 2.35, "PBEsol": 2.36, "RPBE": 2.07}, "solution energy, with the making of the vacancy, eV": {"from I₂ gas": {"static": {"r²SCAN": 5.95, "r²SCAN+rVV10": 5.7, "PBEsol": 5.21, "RPBE": 5.88}, "with zero-point energies": {"r²SCAN": 5.97, "r²SCAN+rVV10": 5.73, "PBEsol": 5.23, "RPBE": 5.91}}, "from HI, leaving H₂": {"static": {"r²SCAN": 6.03, "r²SCAN+rVV10": 5.77, "PBEsol": 5.29, "RPBE": 5.92}, "with zero-point energies": {"r²SCAN": 6.05, "r²SCAN+rVV10": 5.79, "PBEsol": 5.31, "RPBE": 5.95}}}, "binding energy, eV": {"static": {"r²SCAN": 7.34, "r²SCAN+rVV10": 7.53, "PBEsol": 7.46, "RPBE": 6.79}, "with zero-point energies": {"r²SCAN": 7.34, "r²SCAN+rVV10": 7.53, "PBEsol": 7.46, "RPBE": 6.79}}, "agreement": "r²SCAN, r²SCAN+rVV10, PBEsol and RPBE put the static binding energy from 6.79 to 7.53 eV, a spread of 10% of r²SCAN's value.", "log₁₀ of the vacancies per host atom that would trap half of the guests": {"100 °C": {"r²SCAN": -99.0, "r²SCAN+rVV10": -101.5, "PBEsol": -100.6, "RPBE": -91.5}, "400 °C": {"r²SCAN": -54.7, "r²SCAN+rVV10": -56.2, "PBEsol": -55.6, "RPBE": -50.5}, "800 °C": {"r²SCAN": -34.2, "r²SCAN+rVV10": -35.1, "PBEsol": -34.7, "RPBE": -31.5}}, "in r²SCAN": {"form": "The guest is on a site of Si, 0.13 Å from its centre. An atom of Si (3.1 Å from the guest) stands on a site of Mo.", "guest's nearest atoms' distances, Å": {"Mo": [2.7, 2.76, 2.76, 2.8, 2.8, 2.85, 2.85, 2.87, 2.87, 2.87, 2.89], "Si": [3.09]}, "guest's Bader charge, e": -0.67, "guest's Bader volume, Å³": 20.2, "quanta of the guest's vibrations, meV": [18, 21, 22], "relaxation volume, Å³": 8.0, "strain energy of the fixed cell, eV": 0.03, "atoms around the guest (x y z from it, Å)": "Mo -1.22 0.00 2.40; Mo 2.46 1.26 -0.15; Mo 2.46 -1.26 -0.15; Mo -0.09 -2.56 1.13; Mo -0.09 2.56 1.13; Mo -0.08 -2.52 -1.35; Mo -0.08 2.52 -1.35; Mo 1.17 0.00 -2.62; Mo -2.58 1.24 -0.09; Mo -2.58 -1.24 -0.09; Mo -1.31 0.00 -2.58; Si 1.14 0.00 2.87"}}, "at the Si vacancy": {"lone vacancy's formation energy, eV": {"r²SCAN": 3.72, "r²SCAN+rVV10": 3.86, "PBEsol": 3.92, "RPBE": 3.5}, "solution energy, with the making of the vacancy, eV": {"from I₂ gas": {"static": {"r²SCAN": 5.43, "r²SCAN+rVV10": 5.2, "PBEsol": 4.89, "RPBE": 5.51}, "with zero-point energies": {"r²SCAN": 5.45, "r²SCAN+rVV10": 5.22, "PBEsol": 4.91, "RPBE": 5.54}}, "from HI, leaving H₂": {"static": {"r²SCAN": 5.51, "r²SCAN+rVV10": 5.27, "PBEsol": 4.97, "RPBE": 5.55}, "with zero-point energies": {"r²SCAN": 5.53, "r²SCAN+rVV10": 5.29, "PBEsol": 4.99, "RPBE": 5.58}}}, "binding energy, eV": {"static": {"r²SCAN": 9.34, "r²SCAN+rVV10": 9.55, "PBEsol": 9.33, "RPBE": 8.6}, "with zero-point energies": {"r²SCAN": 9.34, "r²SCAN+rVV10": 9.54, "PBEsol": 9.33, "RPBE": 8.6}}, "agreement": "r²SCAN, r²SCAN+rVV10, PBEsol and RPBE put the static binding energy from 8.60 to 9.55 eV, a spread of 10% of r²SCAN's value.", "log₁₀ of the vacancies per host atom that would trap half of the guests": {"100 °C": {"r²SCAN": -125.3, "r²SCAN+rVV10": -128.1, "PBEsol": -125.2, "RPBE": -115.2}, "400 °C": {"r²SCAN": -69.0, "r²SCAN+rVV10": -70.6, "PBEsol": -69.0, "RPBE": -63.4}, "800 °C": {"r²SCAN": -42.9, "r²SCAN+rVV10": -43.9, "PBEsol": -42.9, "RPBE": -39.4}}, "in r²SCAN": {"form": "The guest is on a site of Si, 0.0 Å from its centre.", "guest's nearest atoms' distances, Å": {"Mo": [2.81, 2.81, 2.81, 2.81, 2.81, 2.81, 2.81, 2.81, 2.81, 2.81, 2.81, 2.81]}, "guest's Bader charge, e": -0.76, "guest's Bader volume, Å³": 19.7, "quanta of the guest's vibrations, meV": [21, 21, 21], "relaxation volume, Å³": 8.3, "strain energy of the fixed cell, eV": 0.03, "atoms around the guest (x y z from it, Å)": "Mo 1.24 0.00 2.52; Mo -2.52 1.24 0.00; Mo 0.00 -2.52 -1.24; Mo -2.52 -1.24 0.00; Mo -1.24 0.00 2.52; Mo 0.00 -2.52 1.24; Mo 0.00 2.52 -1.24; Mo 1.24 0.00 -2.52; Mo 2.52 1.24 0.00; Mo 0.00 2.52 1.24; Mo 2.52 -1.24 0.00; Mo -1.24 0.00 -2.52"}}}, "notes_on_the_results": {"doubts": ["In the lowest interstitial at least one of the host's atoms has left its own site, which may take a high barrier. The values assume that such an atom stays near, though it may go off altogether and leave the guest with a vacancy.", "The fixed cell holds 0.38 eV of strain with the lowest interstitial, and in a larger one its energy would probably be lower by half of that or more."]}, "run_times": ["a perfect crystal, relaxed in r²SCAN in VASP, 4 runs (1 to 8 atoms): 74 to 553 s each on 32 vCPUs (AMD EPYC, Intel Xeon).", "a perfect crystal, relaxed in PBEsol in VASP, 3 runs (1 to 8 atoms): 35 to 186 s each on 32 vCPUs (AMD EPYC).", "a perfect crystal, relaxed in RPBE in VASP, 3 runs (1 to 8 atoms): 33 to 226 s each on 32 vCPUs (AMD EPYC, Intel Xeon).", "a perfect crystal, relaxed in r²SCAN+rVV10 in VASP, 3 runs (1 to 8 atoms): 50 to 246 s each on 32 vCPUs (AMD EPYC).", "a reference gas, relaxed in r²SCAN in VASP, with its vibrations, 3 runs (2 atoms): 191 to 381 s each on 16 vCPUs (AMD EPYC, Intel Xeon).", "a reference gas, relaxed in PBEsol in VASP, with its vibrations, 3 runs (2 atoms): 65 to 195 s each on 16 vCPUs (AMD EPYC).", "a reference gas, relaxed in RPBE in VASP, with its vibrations, 3 runs (2 atoms): 65 to 102 s each on 16 vCPUs (AMD EPYC).", "a reference gas, relaxed in r²SCAN+rVV10 in VASP, with its vibrations, 3 runs (2 atoms): 435 to 550 s each on 16 vCPUs (AMD EPYC, Intel Xeon).", "single points in r²SCAN and r²SCAN+rVV10 in VASP, with Bader charges by critic2, and r²SCAN's levels on the fine mesh, 10 runs (127 to 129 atoms): 3,787 to 10,334 s each on 32 vCPUs (AMD EPYC, Intel Xeon).", "a PBEsol single point in VASP, on the coarse mesh, 10 runs (127 to 129 atoms): 1,285 to 1,551 s each on 16 vCPUs (AMD EPYC, Intel Xeon).", "a RPBE single point in VASP, on the coarse mesh, 10 runs (127 to 129 atoms): 1,435 to 2,314 s each on 16 vCPUs (AMD EPYC, Intel Xeon).", "a search for forms and paths with the learned potential PET-MAD-S 1.6, which only proposes structures (129 atoms): 4,662 s on 8 vCPUs (Intel Xeon).", "a search for forms and paths with the learned potential PET-OMat-S 1.0, which only proposes structures (129 atoms): 1,381 s on 8 vCPUs (Intel Xeon).", "the choice of the next runs, with any further paths from the learned potential PET-MAD-S 1.6, 15 runs: 3 to 58 s each on 4 vCPUs (AMD EPYC, Intel Xeon).", "a r²SCAN single point in VASP, to screen a proposed structure, 49 runs (127 to 129 atoms): 1,016 to 2,500 s each on 16 vCPUs (AMD EPYC, Intel Xeon).", "a r²SCAN relaxation in VASP, with the guest's force constants, 6 runs (128 to 129 atoms): 2,697 to 5,259 s each on 32 vCPUs (AMD EPYC, Intel Xeon).", "a r²SCAN search for a saddle in VASP, with the guest's force constants and a descent to its ends, 4 runs (129 atoms): 10,205 to 37,213 s each on 32 vCPUs (AMD EPYC, Intel Xeon).", "PBEsol single points in VASP, with and without spin, 4 runs (128 to 129 atoms): 2,979 to 4,013 s each on 16 vCPUs (AMD EPYC, Intel Xeon).", "a search for single sites' forms with the learned potential PET-MAD-S 1.6, which only proposes structures, 2 runs (127 atoms): 333 to 623 s each on 4 vCPUs (AMD EPYC).", "a search for single sites' forms with the learned potential PET-OMat-S 1.0, which only proposes structures, 2 runs (127 atoms): 167 to 230 s each on 4 vCPUs (AMD EPYC).", "a r²SCAN relaxation in VASP, 2 runs (127 atoms): 2,171 to 2,423 s each on 32 vCPUs (AMD EPYC).", "a search for the guest's forms at a vacancy with the learned potential PET-MAD-S 1.6, which only proposes structures, 4 runs (128 atoms): 214 to 725 s each on 8 vCPUs (AMD EPYC, Intel Xeon).", "a search for the guest's forms at a vacancy with the learned potential PET-OMat-S 1.0, which only proposes structures, 2 runs (128 atoms): 102 to 169 s each on 8 vCPUs (Intel Xeon)."]}